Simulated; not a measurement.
{"property": "ideal shear strength", "host": "In", "host_structure": "body-centred tetragonal", "load": "shear on (0 1 1) along [1 -1 1]", "series": ["Ideal strengths of body-centred tetragonal In", "The ideal strength of body-centred tetragonal crystals in shear on (0 1 1) along [1 -1 1]"], "definition": "The crystal's (0 1 1) planes, whose normal is z, are sheared evenly towards [1 -1 1], which is x, with its atoms and the other five stresses relaxed. The ideal strength is the first peak of the true stress against the engineering strain, along a path that keeps the cell's periodicity and the symmetry that the load leaves. It is an upper bound for a crystal with no defects, and real ones usually fail far below it.", "method": "r²SCAN, PBEsol and RPBE each relaxed the crystal and followed its own path, in VASP 6.6.1 (a patched build), in a cell of 1 atom with 27,000 k-points and Methfessel–Paxton smearing of 0.4 eV. All values are from plane waves to 600 eV and the PAW dataset In_d_GW. Stresses were corrected for the basis's Pulay stress. An optimiser of ours relaxed whatever the load's symmetry leaves free, until what was left should change the stress by about 1% or 0.02 GPa, though a point, even the peak, can be some 6% high where the crystal is about to give way. The highest point was then nudged, within that symmetry, and relaxed again more tightly. A fall of under 2% or 0.12 GPa isn't counted as a peak. The peak is the highest calculated point, so its strain can be off by half a step, and its stress can be about 2% low. The runs had no spin. There is no spin–orbit coupling, zero-point motion or temperature.", "known_errors": "On the cases calculated so far, the main method missed its check against published measurements, most of them taken from abstracts or at second hand: a crystal's lowest limit in shear differed from the stress at an indenter's first pop-in by 38% (1.9 GPa) at the median of 22 crystals, and was the higher in 12, and the order was right in 83% of the pairs whose measurements differ by over 30%. In a sample of cases, a finer k-mesh with less smearing moved most peaks by under 1%, but several metals' by up to 7%. Where a curve pauses, the mesh can also decide whether that pause counts as the first peak, and so change the value severalfold. Single points in a second code, our DFT code, on the same structures gave most peak stresses within 2%, and all over 1 GPa within 6%. A metal's first slope is less certain than its peak. ", "doubts": ["Some of these results are doubtful; see the notes after them."], "peak_stress_GPa": {"r2SCAN": 0.23, "PBEsol": 0.62, "RPBE": 0.46}, "agreement": "The methods span 0.39 GPa, or 89% of their mean size.", "strain_at_the_peak_percent": {"r2SCAN": 7.0, "PBEsol": 17.5, "RPBE": 19.8}, "how_the_path_ends": {"r2SCAN, PBEsol and RPBE": "The stress passes through a smooth peak."}, "earlier_instability": "Whether a distortion that the path forbids sets in earlier wasn't tested.", "peak_stress_over_modulus_under_this_load_r2SCAN": 0.05, "unstrained_crystal": {"space_group": "I4/mmm (139)", "conventional_cell_to_which_the_indices_refer": {"r2SCAN": {"a_ang": 3.227, "c_ang": 5.043}, "PBEsol": {"a_ang": 3.222, "c_ang": 4.916}, "RPBE": {"a_ang": 3.437, "c_ang": 4.865}}, "modulus_under_this_load_from_the_elastic_constants_r2SCAN_GPa": 4.7, "the_same_from_a_parabola_through_the_path's_first_three_points_r2SCAN_GPa": 5.0, "structure_r2SCAN": {"cell_ang": [[0.339, -2.016, 2.718], [3.401, 0.0, 0.0], [-1.87, 2.841, 0.0]], "atoms_ang": ["In 0.000 0.000 0.000"]}}, "path_r2SCAN": {"columns": ["strain_percent", "stress_GPa", "energy_meV_per_atom", "volume_change_percent", "strain_along_z_percent", "the_In–In_bond_that_stretches_most_ang"], "rows": ["0.0 | 0.0 | 0.0 | 0.0 | 0.0 | 3.401", "1.4 | 0.07 | 0.1 | 0.0 | 0.2 | 3.426", "3.5 | 0.15 | 0.4 | 0.1 | 0.9 | 3.47", "5.2 | 0.2 | 1.0 | 0.2 | 1.5 | 3.509", "6.1 | 0.22 | 1.3 | 0.3 | 1.9 | 3.53", "7.0 | 0.23 | 1.6 | 0.3 | 2.1 | 3.55", "7.4 | 0.23 | 1.7 | 0.3 | 2.4 | 3.556", "7.9 | 0.21 | 1.9 | 0.4 | 2.8 | 3.564", "8.8 | 0.19 | 2.2 | 0.5 | 3.3 | 3.582", "10.5 | 0.03 | 2.6 | 0.8 | 4.8 | 3.618"]}, "path_PBEsol_strain_percent_and_stress_GPa": "0.0 0.0; 1.4 0.07; 3.5 0.19; 7.0 0.4; 10.5 0.54; 14.0 0.62; 17.5 0.62; 19.2 0.61; 21.0 0.56; 24.5 0.46", "path_RPBE_strain_percent_and_stress_GPa": "0.0 0.0; 1.4 0.02; 3.5 0.03; 7.0 0.11; 10.5 0.24; 14.0 0.37; 17.5 0.44; 19.8 0.46; 20.4 0.46; 21.0 0.45", "at_the_highest_stress_r2SCAN": {"space_group": "P-1 (2)", "stresses_xx_yy_zz_yz_xz_xy_GPa_tension_positive": [0.01, -0.01, 0.0, 0.02, 0.23, 0.0], "bonds_in_the_cell_with_their_lengths_unstrained_and_here_ang": ["1 In–In: 3.40 to 3.55", "1 In–In: 3.40 to 3.46", "1 In–In: 3.40 to 3.39", "1 In–In: 3.23 to 3.21", "1 In–In: 3.23 to 3.18", "1 In–In: 3.40 to 3.34"], "structure": {"cell_ang": [[0.503, -2.001, 2.777], [3.388, 0.0, 0.0], [-1.828, 2.8, 0.0]], "atoms_ang": ["In 0.000 0.000 0.000"]}}, "notes_on_the_results": {"doubts": ["The peak in r²SCAN, PBEsol and RPBE is under 1.5 GPa. The k-mesh can move a metal's stress by a few tenths of a GPa, so it is rough, and may be a ripple that hides a later peak.", "The functionals peak at very different strains, so they may not fail in the same way."]}, "run_times": ["r²SCAN relaxation of the crystal, in VASP (1 atoms): 994 s on 16 vCPUs (AMD EPYC).", "r²SCAN relaxations along the path, in VASP, 10 runs (1 atoms): 1,685 to 8,668 s each on 16 vCPUs (AMD EPYC, Intel Xeon).", "r²SCAN phonons and stiffness of the unstrained crystal, in VASP (32 atoms): 9,486 s on 32 vCPUs (AMD EPYC).", "PBEsol relaxation of the crystal, in VASP (1 atoms): 241 s on 16 vCPUs (AMD EPYC).", "PBEsol relaxations along the path, in VASP, 6 runs (1 atoms): 2,195 to 3,248 s each on 16 vCPUs (AMD EPYC).", "RPBE relaxation of the crystal, in VASP (1 atoms): 546 s on 16 vCPUs (AMD EPYC).", "RPBE relaxations along the path, in VASP, 10 runs (1 atoms): 1,243 to 4,433 s each on 16 vCPUs (AMD EPYC)."]}